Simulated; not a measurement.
{"formula": "Ca2Ru2O7", "space_group": "Ima2", "property": "surface energy and band edges", "of": {"face": "(1 1 0)", "termination": "half a plane of CaRu, with Ca at 0.11 Å beneath it as cut"}, "method": {"name": "r²SCAN on a slab, with HSE06 for the band edges that are marked so", "program": "dft"}, "notes": ["The cut leaves half of one plane on each side, and a face that ends in a whole plane can have very different values.", "The cut breaks 26.8 Ca–O (2.22 to 2.86 Å) and 6.7 Ru–O (1.92 to 1.98 Å) bonds per nm², for the two new faces together.", "The slab is bare and stoichiometric. A learned potential (PET-OMat) chose its cut and starting positions, from which r²SCAN relaxed it, with its middle held.", "The remaining notes are on the crystal's structure and ground state.", "r²SCAN can choose the wrong magnetic order, or give one to a crystal that really has none."], "caution": "Some of these results are doubtful; see the notes after them.", "structure": {"cell": {"a": 10.087, "b": 7.385, "c": 7.158}, "sites": [["Ca", "4a", 0, 0, 0], ["Ca", "4b", 0.25, 0.2316, 0.2523], ["Ru", "4a", 0, 0, 0.5037], ["Ru", "4b", 0.25, 0.7497, 0.7536], ["O", "4b", 0.25, 0.6631, 0.5013], ["O", "8c", 0.0949, 0.229, 0.5], ["O", "8c", 0.1173, 0.57, 0.2031], ["O", "8c", 0.1186, 0.5609, 0.7931]], "relaxed_in": "r²SCAN", "starting_structure": "a guess, made by putting other elements into another crystal's structure, and relaxing or resizing it with learned potentials", "slab": {"atoms": 132, "thickness_A": 17.9, "surface_cell": {"a": 7.16, "b": 12.5, "gamma": 90.0}}}, "values": {"surface_energy_J_per_m2": null, "ionisation_energy_eV": null, "electron_affinity_eV": null}, "ground_state": {"method": "r²SCAN", "program": "dft", "energy_above_hull_meV_per_atom": 0, "magnetic_order": "antiferromagnetic"}, "notes_on_the_results": {"notes": ["The slab, or the cell that it's set against, may not have kept the crystal's state of spins and orbitals, since the slab has under a quarter of that cell's gap. So its figures are unreliable, and none is given as a value.", "The remaining notes are on the crystal's structure and ground state.", "The crystal's relaxation began in space group Imma with 22 atoms in the primitive cell, and didn't keep that symmetry.", "Without a U, the gap in r²SCAN of a compound with moments on an open d shell can be several times too narrow.", "The ground state leaves out spin–orbit coupling, which is strong on Ru, and can change or remove the moments, and with them the order and any gap."], "on_the_method": {"known_error": "None applies, since it gives no value."}}, "run_times": {"this_property": ["The learned potential PET-OMat, first guess at the structure, which DFT may not use (44 atoms): 9 s on 4 vCPUs (Intel Xeon).", "The learned potential PET-OMat, screening and relaxations of candidate slabs, 5 runs: from 2.6 min (at most 96 atoms, 1 face) to 10 min (at most 200 atoms, 5 faces) on 16 vCPUs (AMD EPYC), summing to 30 min.", "r²SCAN single point, 21 runs (spin-polarised): from 34 s (44 atoms, 60 k-points) to 21 min (132 atoms, 9 k-points, cell with vacuum) on 16 vCPUs (AMD EPYC), summing to 1.8 h.", "r²SCAN single point, 7 runs (132 atoms, spin-polarised, cell with vacuum): from 7.1 min to 19 min (both of those: 40 k-points) on 32 vCPUs (AMD EPYC), summing to 98 min.", "r²SCAN relaxation in a fixed cell, 7 runs (spin-polarised, cell with vacuum): from 2.9 min (88 atoms, 12 k-points, 7 steps) to 16 min (132 atoms, 15 k-points, 7 steps) on 16 vCPUs (AMD EPYC), summing to 50 min.", "r²SCAN relaxation in a fixed cell (132 atoms, 18 k-points, spin-polarised, cell with vacuum, 15 steps): 16 min on 32 vCPUs (AMD EPYC).", "HSE06 single point with band energies (44 atoms, 18 k-points, bands at 6 k-points, spin-polarised): 1.7 min on 32 vCPUs (AMD EPYC).", "r²SCAN single point with band energies, 3 runs (spin-polarised): from 12 s (44 atoms, 18 k-points, bands at 1 k-point) to 8.2 min (132 atoms, 12 k-points, bands at 17 k-points, cell with vacuum) on 16 vCPUs (AMD EPYC), summing to 8.9 min.", "r²SCAN single point with band energies (132 atoms, 40 k-points, bands at 17 k-points, spin-polarised, cell with vacuum): 16 min on 32 vCPUs (AMD EPYC).", "HSE06 single point, 2 runs (88 atoms, 6 k-points, spin-polarised, cell with vacuum): 9.1 to 9.8 min each on 32 vCPUs (AMD EPYC).", "HSE06 single point (88 atoms, 6 k-points, spin-polarised, cell with vacuum): 13 min on 16 vCPUs (AMD EPYC).", "Together these used 137 vCPU-hours.", "These runs were for 8 cuts of its faces together."]}}